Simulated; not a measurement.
{"material": "amorphous Ge₃₂Si₂₀Sb₅Te₃₁S₁₂", "family": "chalcogenide glasses", "design": {"Ge": 32, "As": 0, "Sb": 5, "Si": 20, "Ga": 0, "chalcogens": {"Te": 72, "S": 28}}, "nominal_atomic_percent": {"Ge": 32, "Si": 20, "Sb": 5, "Te": 30.96, "S": 12.04}, "method": "One small cell of this glass, which a learned potential quenched from the melt. r²SCAN-D3 in the DFT code relaxed the atoms without spin, in a cell whose volume the potential had set, and HSE06 was run on the result. A gap lies between a cell's highest filled and lowest empty levels at Γ. The gap without tail states leaves about four orbitals per hundred atoms out of each band. The formation energy is from the elements' crystals, with no correction. The quench is many orders of magnitude faster than any real melt's, and the glass has no hydrogen or pores, so a deposited film may be denser or lighter. This composition may crystallise or unmix when it is really melted. In tests r²SCAN-D3 lowered the potential's resting cells by 20 to 75 meV/atom, so the potential's structures are approximate.", "check_against_measurements": "None of these values has been checked against measurements.", "atoms_in_the_cell": {"Ge": 26, "S": 10, "Sb": 4, "Si": 16, "Te": 25}, "shows_crystalline_order": false, "formation_energy_ev_per_atom": -0.0, "r2scan_gap_ev": 0.401, "r2scan_gap_without_tail_states_ev": 1.368, "hse06_gap_ev": 0.599, "hse06_gap_without_tail_states_ev": 1.723, "relaxation": {"converged": true, "steps": 22, "energy_change_ev": -2.439, "largest_force_left_ev_per_angstrom": 0.033}, "structure_from_the_learned_potential": {"cubic_cell_side_angstrom": 13.384, "positions_angstrom": {"Ge": [[5.171, 4.321, 0.256], [3.481, 7.908, 11.561], [13.221, 12.206, 1.739], [8.585, 8.341, 3.22], [0.609, 12.693, 4.087], [7.353, 6.621, 8.367], [9.996, 4.793, 11.774], [7.147, 5.413, 1.304], [9.919, 11.54, 3.57], [6.035, 1.6, 3.244], [2.856, 2.555, 9.561], [7.658, 6.309, 5.814], [10.57, 1.032, 5.172], [8.718, 2.596, 11.492], [4.272, 0.937, 1.629], [13.051, 1.401, 5.308], [2.514, 5.902, 5.571], [1.427, 9.394, 12.053], [1.761, 11.472, 0.251], [9.247, 1.183, 9.51], [6.737, 6.709, 3.412], [3.778, 11.93, 1.763], [10.706, 4.37, 7.377], [0.185, 5.354, 9.516], [11.087, 5.182, 3.329], [5.643, 5.29, 9.679]], "S": [[0.685, 3.81, 7.726], [12.889, 3.694, 4.425], [10.228, 10.146, 0.487], [0.272, 6.723, 5.96], [12.341, 5.217, 1.33], [5.381, 3.743, 3.862], [3.838, 7.916, 9.226], [6.895, 3.384, 10.255], [7.295, 8.837, 8.874], [9.399, 11.556, 7.242]], "Sb": [[4.559, 8.265, 3.245], [12.337, 9.183, 8.934], [6.907, 1.718, 8.259], [7.433, 10.689, 4.025]], "Si": [[11.128, 2.474, 8.824], [11.534, 10.547, 2.143], [10.785, 12.04, 5.698], [5.346, 9.4, 9.509], [8.065, 1.424, 1.907], [5.729, 13.331, 9.833], [7.448, 1.248, 13.009], [9.973, 0.435, 2.849], [4.14, 1.119, 11.143], [10.425, 12.576, 8.84], [3.946, 4.215, 2.331], [11.98, 7.233, 0.92], [12.853, 4.807, 6.276], [9.792, 8.121, 1.128], [4.398, 5.634, 11.79], [5.224, 1.961, 13.061]], "Te": [[2.198, 2.381, 2.212], [12.686, 7.724, 11.898], [5.186, 9.842, 11.979], [7.486, 12.528, 11.541], [8.66, 3.839, 5.811], [9.884, 7.712, 5.41], [11.796, 0.962, 1.155], [10.714, 10.799, 10.541], [6.348, 0.224, 5.379], [9.865, 6.118, 9.243], [2.179, 4.476, 11.379], [8.118, 7.12, 12.886], [4.337, 3.985, 7.823], [9.166, 3.714, 1.66], [4.007, 8.129, 5.952], [12.999, 10.878, 5.813], [3.099, 11.904, 4.29], [6.423, 11.306, 1.56], [1.201, 10.579, 9.703], [12.252, 3.355, 10.974], [2.506, 6.274, 2.725], [4.835, 11.548, 8.261], [12.637, 0.456, 8.298], [1.927, 0.077, 11.83], [13.158, 8.661, 2.651]]}}, "structure_relaxed_by_dft": {"cubic_cell_side_angstrom": 13.384, "positions_angstrom": {"Ge": [[5.168, 4.25, 0.161], [3.285, 7.796, 11.459], [13.358, 12.314, 2.008], [8.585, 8.251, 3.154], [0.625, 12.309, 4.535], [7.287, 6.491, 8.422], [10.012, 4.714, 11.866], [7.193, 5.343, 1.082], [9.923, 11.688, 3.553], [6.116, 1.808, 3.113], [2.742, 2.231, 9.476], [7.225, 6.477, 5.824], [9.512, 1.491, 5.368], [8.63, 2.639, 11.357], [4.26, 1.037, 1.661], [12.318, 0.696, 5.53], [2.817, 5.747, 5.723], [1.227, 9.243, 11.923], [1.889, 11.384, 0.529], [9.139, 1.333, 9.323], [6.795, 6.538, 3.204], [3.799, 12.085, 2.15], [10.835, 4.598, 7.207], [0.335, 5.178, 9.566], [11.644, 5.716, 3.438], [5.521, 5.272, 9.69]], "S": [[0.639, 3.605, 7.714], [13.142, 4.252, 4.433], [10.266, 10.132, 0.411], [0.861, 6.833, 6.563], [12.556, 5.255, 1.288], [5.362, 3.929, 3.803], [3.984, 7.763, 9.193], [6.559, 3.269, 10.426], [7.377, 8.656, 9.068], [9.367, 11.862, 7.035]], "Sb": [[4.677, 8.174, 3.123], [12.268, 9.149, 8.697], [6.679, 1.73, 8.346], [7.54, 10.586, 3.966]], "Si": [[11.051, 2.555, 8.551], [11.532, 10.712, 2.074], [11.003, 11.972, 5.646], [5.406, 9.295, 9.642], [8.145, 1.592, 1.751], [5.811, 13.206, 10.002], [7.481, 1.201, 12.917], [9.849, 0.663, 3.026], [4.106, 0.999, 11.155], [10.296, 12.664, 8.803], [3.912, 4.231, 2.22], [11.994, 7.214, 0.74], [13.13, 5.016, 6.41], [9.83, 8.119, 1.081], [4.214, 5.541, 11.733], [5.234, 1.881, 13.009]], "Te": [[2.169, 2.467, 2.204], [12.538, 7.525, 11.669], [4.978, 9.705, 12.078], [7.575, 12.367, 11.67], [9.124, 4.225, 5.267], [9.399, 7.996, 5.633], [11.951, 1.214, 1.684], [10.676, 10.82, 10.39], [6.904, 0.507, 5.235], [9.805, 6.083, 9.141], [2.137, 4.057, 11.387], [7.925, 7.354, 12.954], [4.169, 4.06, 7.842], [9.348, 3.876, 1.404], [4.531, 7.974, 5.925], [12.588, 9.971, 5.902], [3.224, 12.266, 4.727], [6.391, 11.604, 1.643], [1.289, 10.262, 9.437], [12.084, 3.252, 10.808], [2.631, 6.395, 2.447], [5.145, 11.444, 8.309], [12.548, 0.451, 8.214], [1.973, 13.247, 11.93], [13.008, 8.662, 2.599]]}}, "run_times": ["a learned potential's quench at 0.5 K/ps in LAMMPS, 4 melts to a run, 4 runs (400 atoms): 4,825 to 5,017 s each on 4 vCPUs (Intel Xeon).", "a learned potential's quench of 6 small cells in LAMMPS (81 atoms): 251 s on 4 vCPUs (AMD EPYC).", "r²SCAN-D3 relaxation, 6 runs (78 to 81 atoms): 132 to 422 s each on 16 vCPUs (AMD EPYC, Intel Xeon).", "r²SCAN-D3 single point, 6 runs (78 to 81 atoms): 6 to 15 s each on 16 vCPUs (AMD EPYC, Intel Xeon).", "HSE06 single point, 6 runs (78 to 81 atoms): 20 to 51 s each on 16 vCPUs (AMD EPYC, Intel Xeon)."]}